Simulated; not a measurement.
{"reaction": "WO2Cl2 + SiH2Cl2 → WH(O)2Cl + SiHCl3", "what": "Exchange of ligands in the gas: Cl on W changes places with H on the Si of SiH2Cl2.", "about": "One reaction of two uncharged molecules in the gas. The first is a precursor for atomic layer or chemical vapour deposition, a fragment of one or the product of its earlier exchanges, and the other a co-reactant, etchant, by-product or radical that it may meet. Such reactions run where doses overlap, and are only analogues of those on a surface. The reaction was listed by rule, so the same pair may react faster in another way, and its molecules may never have been made. Each is taken as a monomer, though some, such as BH3 and many of Al's, dimerise. Formulas show which atoms are joined, and no multiple bonds.", "method": {"program": "PySCF 2.15.1, in Gaussian basis sets with density fitting. Elements beyond Kr have scalar-relativistic core potentials, and lighter ones no relativity.", "search": "The learned potential OrbMol-v2 searched each molecule's shapes, conformers and spins. It sought the path from random guesses with the bonds half made, and by drawing the free molecules together, and followed each saddle down on both sides. Isomers of one complex are taken to interconvert freely.", "structures": "The lowest few forms of each molecule and the lowest path's saddles were relaxed in ωB97X-D3(BJ), in def2-TZVP with def2-SVP on C and H. So were that path's intermediates, and the reactants' complex and the deepest one where the potential binds them by over 34 kJ/mol, in one whole spin. That functional also gave the harmonic vibrations (by finite differences), the dipoles, the Mayer bond orders and the Hirshfeld charges, whose free atoms are spherical, spin-restricted Hartree–Fock ones.", "energies": "Single points on those structures in def2-TZVPD, with no counterpoise correction. ωB97M-V is the main method, and each molecule has the spin that is lowest in it. Open shells are unrestricted, and so is a singlet saddle, pair's complex or molecule with a partly filled d shell, where ωB97X-D3(BJ) finds that lower. Those states were tested for stability only in that functional, from which the others start. The d⁰ molecules of Cr, Ru and Os were tested too, unless a doubt says otherwise, but are taken as open shells only where all four functionals prefer that by 8 kJ/mol or more, since exact exchange favours it. Other singlet molecules are restricted and untested. r²SCAN has no exact exchange, and usually puts barriers too low. Spin–orbit coupling is left out, but for the levels of free O, OH and halogen atoms, which are from separate first-order PBE0 runs in our DFT code.", "CCSD(T)": "On restricted Hartree–Fock orbitals with a frozen core, in def2-TZVPP, plus MP2's change on going to def2-QZVPP. It isn't extrapolated to a complete basis. Transition metals' outer s and p shells, and the d shells of Ga to Br and In to I, are correlated in these valence bases with no counterpoise correction, which overbinds their saddles and complexes (by up to 26 kJ/mol, or 39%, in a few tests in MP2).", "thermal_terms": "Ideal gases at 1 bar, of rigid rotors with unscaled harmonic vibrations, each in one conformer. The entropy of modes under about 100 cm⁻¹ is damped by Grimme's formula. All the methods share these terms.", "rates": "Transition-state theory from the free reactants over each saddle, with Eckart's tunnelling. That is in series with their meeting, as hard spheres 5 Å across, and with the products' parting, by detailed balance with such a meeting (or for a single product, with its falling apart at kT/h). They're forward rates, in the limit of high pressure, with any complex in a steady state. An error of 10 kJ/mol changes one eightfold at 300 °C. The shared entropies' error can be tenfold too, and isn't in the spread."}, "known_errors": ["Against measurements on small molecules, ωB97M-V missed three of our five marks. Its reaction enthalpies are off by 7 kJ/mol on average (8%) in 27 cases with no transition metal, which passed, and by 20 (24%) in 14 with one, which missed. Its 16 rates of abstraction are off threefold on average, which passed. Its 12 other rates are off twentyfold, and their changes between like cases by 106%, which missed. The worst are its only two of transition metals: Ti(NMe2)4 with NH3 is ten million times too slow, for no known reason, and Fe(CO)4 with H2, which changes spin, 20,000 times too fast. Its 20 activation energies are off by 7 kJ/mol (42%), which missed. In that order CCSD(T), which lacks that Ti case, is off by 6%, 16%, elevenfold, eightfold and 21%. Four more cases have no calculated rate. Nearly all the rates are of silanes and germanes, and none is of Mo, W, Ru, Rh or Ir, nor of an exchange between centres, a silylation, an addition to an oxo or a transfer of O.", "In 47 random cases with a rate, most of them small, a separate search from other random starts gave one over ten times higher in 1 (2%), by 300,000 times, and over ten times lower in 2.", "DFT refines only the potential's lowest saddle for a stage, unless that fails. "], "molecules": {"WO2Cl2": {"spin": "singlet", "reacting_bonds": ["W–Cl 2.25 Å, order 1.09"], "charges_e": ["W +0.78"], "dipole_D": 1.84, "symmetry_number": 2}, "SiH2Cl2": {"spin": "singlet", "reacting_bonds": ["Si–H 1.47 Å, order 0.94"], "charges_e": ["Si +0.35"], "dipole_D": 1.23, "symmetry_number": 2}, "WH(O)2Cl": {"spin": "singlet", "reacting_bonds": ["W–H 1.72 Å, order 0.97"], "charges_e": ["W +0.77"], "dipole_D": 2.14, "symmetry_number": 1}, "SiHCl3": {"spin": "singlet", "reacting_bonds": ["Si–Cl 2.03 Å, order 1.22"], "charges_e": ["Si +0.35"], "dipole_D": 0.83, "symmetry_number": 3}}, "reaction_enthalpy_at_298_K_kJ_mol": {"ωB97M-V": 27.6, "PW6B95-D3(BJ)": 36.6, "PBE0-D3(BJ)": 36.2, "r²SCAN-D4": 41.9, "CCSD(T)": 34.6, "range": "14.3 kJ/mol, 40% of their mean size", "signs": "agree"}, "of_which_zero_point_kJ_mol": -1.3, "reaction_entropy_at_298_K_J_mol_K": 4.3, "ωB97M-V_reaction_free_energy_at_1_bar_kJ_mol": {"100 °C": 25.9, "200 °C": 25.4, "300 °C": 24.8, "400 °C": 24.2}, "paths": [{"whole_spin": "singlet", "tries": 192, "path": "The lowest found. A lower one may exist.", "stages": [{"saddle_between": "the reactants' complex and the products' complex, by descents in DFT", "imaginary_mode_cm-1": "111i", "enthalpy_over_the_free_reactants_at_298_K_kJ_mol": {"ωB97M-V": 104.2, "PW6B95-D3(BJ)": 96.4, "PBE0-D3(BJ)": 92.4, "r²SCAN-D4": 97.7, "CCSD(T)": 101.8, "range": "11.8 kJ/mol, 12% of their mean size", "signs": "agree"}, "of_which_zero_point_kJ_mol": 4.4, "entropy_at_298_K_J_mol_K": -172.7, "parting": ["W–Cl 2.47 Å, order 0.56", "Si–H 1.62 Å, order 0.52"], "forming": ["W–H 1.82 Å, order 0.39", "Si–Cl 2.34 Å, order 0.65"], "other_bonds_between_the_two": ["W–Si 3.13 Å, order 0.15"], "charge_on_the_first_reactants_atoms_e": -0.03, "structure_Å": "W 0.00 0.00 0.00; Cl -1.89 1.12 0.60; Cl -1.53 -1.58 -1.12; O 0.95 1.15 -0.79; O 0.76 -0.41 1.45; Cl 2.08 -3.48 -1.10; Si 0.51 -2.43 -1.90; H 0.96 -1.32 -0.81; H -0.30 -3.55 -2.39; Cl 0.97 -1.26 -3.48"}]}], "rates": {"°C": [100, 200, 300, 400], "log10_rate_constant_cm3_per_molecule_and_s": {"ωB97M-V": [-30.1, -27.0, -24.9, -23.4], "PW6B95-D3(BJ)": [-29.0, -26.1, -24.2, -22.8], "PBE0-D3(BJ)": [-28.5, -25.7, -23.8, -22.5], "r²SCAN-D4": [-29.2, -26.3, -24.3, -22.9], "CCSD(T)": [-29.8, -26.7, -24.7, -23.2], "range": [1.6, 1.3, 1.1, 0.9]}, "ωB97M-V_log10_chance_per_collision": [-20.5, -17.4, -15.4, -13.9], "ωB97M-V_limited_at_300_°C_by": "a saddle", "ωB97M-V_tunnelling_factor_at_the_highest_saddle": [1.0, 1.0, 1.0, 1.0]}, "run_times": ["search over shapes, conformers and spins, with the learned potential OrbMol-v2, 4 runs (5 atoms): 13 to 21 s each on 4 vCPUs (AMD EPYC, Intel Xeon).", "ωB97X-D3(BJ) relaxations and vibrations, and single points in four functionals, in PySCF, 3 runs (5 atoms): 83 to 180 s each on 8 vCPUs (AMD EPYC, Intel Xeon).", "ωB97X-D3(BJ) relaxations and vibrations, and single points in four functionals, in PySCF (5 atoms): 66 s on 4 vCPUs (AMD EPYC).", "search for a reaction's path, with the learned potential OrbMol-v2, 2 runs (10 atoms): 213 to 372 s each on 16 vCPUs (AMD EPYC).", "ωB97X-D3(BJ) saddle search and vibrations, and single points in four functionals, in PySCF (10 atoms): 1,926 s on 16 vCPUs (Intel Xeon).", "CCSD(T) in a triple-zeta basis, and MP2 in that and a quadruple-zeta one, in PySCF (10 atoms): 3,052 s on 16 vCPUs (AMD EPYC).", "CCSD(T) in a triple-zeta basis, and MP2 in that and a quadruple-zeta one, in PySCF, 2 runs (5 atoms): 80 to 248 s each on 8 vCPUs (AMD EPYC).", "CCSD(T) in a triple-zeta basis, and MP2 in that and a quadruple-zeta one, in PySCF, 2 runs (5 atoms): 63 to 143 s each on 4 vCPUs (AMD EPYC)."]}